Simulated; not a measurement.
{"property": "local vibrational modes of a defect", "host": "silicon", "formula": "Si", "defect": "Sn on a site of Si paired with an interstitial N", "symbol": "Sn_Si–N_i", "charge": "+1", "space_group_of_the_host": "Fd-3m", "series": ["Local modes of an interstitial N paired with another defect, in silicon", "Local modes of Sn_Si–N_i in silicon, by charge", "Local modes of Sn_Si–N_i(+1) across hosts"], "method": "Every value is calculated by DFT, and not measured, in the plane-wave PAW program VASP 6.6.1, and is in the meta-GGA r²SCAN unless it's under another method's name. The cell has 216 sites, on the lattice of r²SCAN in our DFT code, with one mean-value k-point, a cutoff of 500 eV and the PAW files N_GW_new, Si and Sn_d. Its charge has a uniform background, and its forces no correction for that. Each run began with a rough one in PBEsol, from neutral atoms, whose mismatch in charge can set off a BRMIX warning there. The form and spin that it starts from were the lowest at this charge in HSE06, in a search of many sites, shapes and spins in our DFT code, on an earlier build, in which this charge is stable for some Fermi levels. That leaves out states whose carrier spreads into the host's bands. Such a search misses a lower form in about 4% of cases. r²SCAN relaxed that start, and moved the light atom (N#1) by ±0.02 Å along three axes. The other force constants began as the perfect supercell's in r²SCAN, with guessed springs for new bonds. Those that a local mode needs were then calculated, by further moves along it, until at least 95% of it lay along calculated moves. That analysis is by our own code. To compare methods, r²SCAN, the screened hybrid HSE06 and the GGAs PBEsol and RPBE were each set to relax the defect in a cell of 64 sites with one k-point, and to move it there along the highest of those modes, up to three (only the highest of a degenerate set), allowing for a small change in their shape. All keep that one lattice. Each method's own would change its values. There is no dispersion term, spin–orbit coupling, temperature or zero-point expansion of the lattice.", "lab_check": "For modes of heavier atoms, r²SCAN passed a check against 45 measured lines in semiconductors, with none in an oxide. It found no mode for one. Its harmonic values of the rest were 2.0% off on average and 9% at worst, and its changes between defects in one host were 8% off, with the right sign in 269 of the 270 that were over 3%. HSE06 was about 2% off, and PBEsol and RPBE 3 to 4% too low. Over both H and heavier atoms, 45 isotope shifts were 4.6% off. Most of the measured lines were read in abstracts, reviews and tables, and no mode in a gap of the host's bands was among them.", "known_error": "In four defects in silicon, a 2×2×2 k-mesh changed the local modes in this cell by at most 1.3%. But it changed the two of H beside Pt by 6% and 25%, and H beside Ag didn't converge on it, so a defect with a deep level and a soft bond can be much further off. Harder PAW files at 950 eV changed 115 defects' modes by 0.5% on average and 7% at most. Moving every atom changed three defects' by at most 0.2%. A mode near a band's edge can count as local in one cell and not in another, and one can be missed if it's weakly localised, above all in a gap, or if it lies mostly on a displaced neighbour. Under 1,000 cm⁻¹ HSE06's values, which come from its forces, are now and then rough. ", "definitions": "A local mode here lies outside the perfect crystal's phonon bands (over 1% above their top, or in a gap and 2.5% clear of them), and has at least 30% of its kinetic energy on the light atoms and their neighbours. The defect's other atoms may have modes of their own, which are given apart, and only where they were calculated and lie over 2% above the bands. The point group is that of the atoms within about 3 Å of the defect, to 0.05 Å. Modes that it makes degenerate are given as one, at their mean, since the cell's shape and its k-points can split them, and can lower the point group too. Wavenumbers are harmonic unless they're called anharmonic, and are for each element's commonest isotope. Whether a mode shows in infrared absorption or Raman scattering isn't calculated. A light atom's force constants and own wavenumbers are with every other atom held, along its three principal axes, and aren't lines of a spectrum. Its quartiles are those of the wavenumbers among which its kinetic energy along that axis is shared once all atoms move. Inside the host's bands these are rough, since they rest mostly on the perfect crystal's force constants, and are no sharp lines. A small v is a vacancy.", "notes": ["In the search r²SCAN preferred a somewhat different structure, so in r²SCAN this one may be metastable."], "structure_in_r²SCAN": {"shape": "One N lies between the sites, with 3 Si at 1.71 to 1.76 Å. One Sn lies 0.34 Å from a 4-fold site of Si, with 5 Si at 2.55 to 3.22 Å. Those two atoms are 3.82 Å apart.", "point_group": "Cs", "atoms_Å": {"N#1": "0.000 0.000 0.000", "Si#2": "0.327 -0.331 1.644", "Si#3": "1.148 -1.142 -0.670", "Si#4": "-1.189 1.191 -0.522", "Sn#5": "2.579 -2.581 1.131"}, "largest_force_left_eV/Å": 0.007}, "electrons_in_r²SCAN": {"net_spin_μB": 0, "least_gap_within_one_spin_at_the_k_point_eV": 0.71, "energies_of_other_net_spins_above_it_unrelaxed_with_64_sites_and_one_k_point_eV": {"2 μB": 0.83}}, "top_of_the_host's_phonon_bands_in_r²SCAN": "519 cm⁻¹, from the force constants of a perfect cell of 216 sites.", "local_modes": [{"r²SCAN_wavenumber_cm⁻¹": 939, "degeneracy": 1, "lies": "81% above the host's phonon bands", "shares_of_its_kinetic_energy": {"N#1": 0.79, "Si#2": 0.12, "Si#4": 0.05, "Si#3": 0.04}, "moves_for_a_longest_of_1": {"N#1": "0.59 -0.59 0.55", "Si#2": "-0.05 0.05 -0.26", "Si#3": "-0.11 0.11 0.06", "Si#4": "-0.12 0.12 -0.06"}, "changes_of_bonds_with_those_moves": {"N#1–Si#2": -1.03, "N#1–Si#3": -0.73, "N#1–Si#4": 1.14}, "direction_of_N#1's_move": "2° from a ⟨111⟩ direction", "isotopes_in_r²SCAN": [{"change": "¹⁵N in place of ¹⁴N at N#1", "wavenumber_cm⁻¹": 914, "shift_cm⁻¹": -24.8}, {"change": "³⁰Si in place of ²⁸Si at Si#2", "wavenumber_cm⁻¹": 936, "shift_cm⁻¹": -3.5}], "by_method_with_64_sites_and_one_k_point_cm⁻¹": {"r²SCAN": 943, "HSE06": 955, "PBEsol": 922, "RPBE": 925}, "methods'_range_as_%_of_their_mean": 3.5}, {"r²SCAN_wavenumber_cm⁻¹": 796, "degeneracy": 1, "lies": "53% above the host's phonon bands", "shares_of_its_kinetic_energy": {"N#1": 0.72, "Si#2": 0.15, "Si#3": 0.1, "Si#4": 0.02}, "moves_for_a_longest_of_1": {"N#1": "-0.42 0.41 0.81", "Si#2": "-0.04 0.04 -0.32", "Si#3": "0.16 -0.16 -0.12", "Si#4": "0.09 -0.09 0.01"}, "changes_of_bonds_with_those_moves": {"N#1–Si#2": -0.94, "N#1–Si#3": 1.11, "N#1–Si#4": -0.44}, "direction_of_N#1's_move": "19° from a ⟨111⟩ direction", "isotopes_in_r²SCAN": [{"change": "¹⁵N in place of ¹⁴N at N#1", "wavenumber_cm⁻¹": 777, "shift_cm⁻¹": -19.4}], "by_method_with_64_sites_and_one_k_point_cm⁻¹": {"r²SCAN": 810, "HSE06": 823, "PBEsol": 785, "RPBE": 779}, "methods'_range_as_%_of_their_mean": 5.6}, {"r²SCAN_wavenumber_cm⁻¹": 539, "degeneracy": 1, "lies": "4% above the host's phonon bands", "motion": "It's mostly a motion of other atoms, with under a tenth of its kinetic energy on N#1.", "shares_of_its_kinetic_energy": {"Si#4": 0.35, "Si#3": 0.29, "Si#2": 0.15, "N#1": 0.02}, "moves_for_a_longest_of_1": {"N#1": "0.08 -0.09 0.34", "Si#2": "0.09 -0.07 0.64", "Si#3": "0.50 -0.49 -0.57", "Si#4": "-0.65 0.63 -0.43"}, "changes_of_bonds_with_those_moves": {"N#1–Si#2": 0.29, "N#1–Si#3": 0.88, "N#1–Si#4": 1.2}, "isotopes_in_r²SCAN": [{"change": "¹⁵N in place of ¹⁴N at N#1", "wavenumber_cm⁻¹": 539, "shift_cm⁻¹": -0.4}], "by_method_with_64_sites_and_one_k_point_cm⁻¹": {"r²SCAN": 546, "HSE06": 551, "PBEsol": 535, "RPBE": 535}, "methods'_range_as_%_of_their_mean": 2.9}], "light_atoms_in_r²SCAN": [{"atom": "N#1", "neighbours_Å": {"Si#2": 1.709, "Si#3": 1.752, "Si#4": 1.762}, "principal_axes": [{"axis": "0.61 -0.62 0.50", "force_constant_eV/Å²": 36.6, "own_wavenumber_cm⁻¹": 843, "quartiles_cm⁻¹": [940, 940, 940]}, {"axis": "-0.35 0.35 0.87", "force_constant_eV/Å²": 24.6, "own_wavenumber_cm⁻¹": 692, "quartiles_cm⁻¹": [420, 800, 800]}, {"axis": "0.71 0.71 0.01", "force_constant_eV/Å²": 3.58, "own_wavenumber_cm⁻¹": 264, "quartiles_cm⁻¹": [200, 270, 280]}]}], "bonds_by_method_with_64_sites_and_one_k_point_Å": {"mean from N#1 to Si#2, Si#3 and Si#4": {"r²SCAN": 1.737, "HSE06": 1.735, "PBEsol": 1.745, "RPBE": 1.749}}, "host_crystal": {"primitive_cell_Å": ["0.0000 2.7221 -2.7221", "-2.7221 -2.7221 0.0000", "0.0000 2.7221 2.7221"], "supercell_matrices": {"216 sites": [[-3, -6, -3], [-3, 0, 3], [-3, 0, -3]], "64 sites": [[-2, -4, -2], [-2, 0, 2], [-2, 0, -2]]}}, "run_times": ["r²SCAN relaxation, force constants and local modes, in VASP, in the main cell (217 atoms): 3,038 s on 32 vCPUs (Intel Xeon).", "r²SCAN relaxation and displacements, in VASP, in the small cell (65 atoms): 447 s on 16 vCPUs (AMD EPYC).", "HSE06 relaxation and displacements, in VASP, in the small cell (65 atoms): 909 s on 16 vCPUs (AMD EPYC).", "PBEsol relaxation and displacements, in VASP, in the small cell (65 atoms): 234 s on 16 vCPUs (Intel Xeon).", "RPBE relaxation and displacements, in VASP, in the small cell (65 atoms): 233 s on 16 vCPUs (AMD EPYC).", "r²SCAN single point at another spin, in VASP, in the small cell (65 atoms): 80 s on 16 vCPUs (AMD EPYC)."]}